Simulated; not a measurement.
{"formula": "Ga2GeSe4", "space_group": "Cccm", "property": "infrared spectrum", "method": {"name": "r²SCAN, from the harmonic vibrations at Γ and the Born charges", "program": "dft", "known_error": "In our tests of r²SCAN on 200 measured infrared and Raman lines of 41 crystals, half of the frequencies were within 1.6% and nine in ten within 7%, soft ones worst, but no intensity was compared with a measurement."}, "notes": ["By symmetry, the optical modes are 5Ag + 6B1g + 5B2g + 5B3g, seen in Raman spectra alone; 3B1u + 6B2u + 6B3u, seen in infrared spectra alone; and 3Au, seen in neither.", "Only a few kinds of bond are examined in naming a mode's motion, so it may also stretch others.", "The lines are at their harmonic, transverse frequencies, and a negative one is imaginary. Stability away from Γ wasn't calculated. Intensities are areas, averaged over directions and for a mole of the formula as it's written. A relative one has the largest as 100, and is null where symmetry forbids the line. Brackets give the direction of the field that is absorbed. Only the main shares of the kinetic energy are given.", "The remaining notes are on the crystal's structure and ground state.", "The gap in r²SCAN is typically 20 to 30% too narrow, by our tests."], "caution": "Some of these results are doubtful; see the notes after them.", "structure": {"cell": {"a": 6.282, "b": 10.39, "c": 10.378}, "sites": [["Ga", "8l", 0.002, 0.2659, 0], ["Ge", "4a", 0, 0, 0.25], ["Se", "8k", 0.25, 0.25, 0.1778], ["Se", "8l", 0.2253, 0.926, 0]], "relaxed_in": "r²SCAN", "starting_structure": "a guess, made by putting other elements into another crystal's structure, and relaxing or resizing it with learned potentials"}, "values": {"infrared_active_lines": 15, "strongest_line_cm-1": null, "as_calculated_for_the_unstable_structure": {"strongest_line_cm-1": null, "its_intensity_km_per_mol": null, "total_intensity_km_per_mol": 3261, "highest_polar_longitudinal_frequency_cm-1": 276, "lines": [{"frequency_cm-1": -120, "symmetry": "B2g", "relative_intensity": null, "raman_active": true, "kinetic_energy": "Ge 86%"}, {"frequency_cm-1": -114, "symmetry": "B2u (∥ b)", "relative_intensity": 100, "raman_active": false, "kinetic_energy": "Ge 79%, Se 20%"}, {"frequency_cm-1": -102, "symmetry": "B3g", "relative_intensity": null, "raman_active": true, "kinetic_energy": "Ge 81%, Se 19%"}, {"frequency_cm-1": -94, "symmetry": "B1u (∥ c)", "relative_intensity": 94, "raman_active": false, "kinetic_energy": "Ge 85%"}, {"frequency_cm-1": -76, "symmetry": "B3u (∥ a)", "relative_intensity": 26, "raman_active": false, "kinetic_energy": "Ge 56%, Se 31%"}, {"frequency_cm-1": 55, "symmetry": "B3u (∥ a)", "relative_intensity": 3, "raman_active": false, "kinetic_energy": "Se 55%, Ge 29%, Ga 16%"}, {"frequency_cm-1": 59, "symmetry": "B2u (∥ b)", "relative_intensity": 2, "raman_active": false, "kinetic_energy": "Se 62%, Ga 35%"}, {"frequency_cm-1": 69, "symmetry": "B2g", "relative_intensity": null, "raman_active": true, "kinetic_energy": "Se 89%"}, {"frequency_cm-1": 72, "symmetry": "B3g", "relative_intensity": null, "raman_active": true, "kinetic_energy": "Se 66%, Ga 27%"}, {"frequency_cm-1": 81, "symmetry": "B3g", "relative_intensity": null, "raman_active": true, "kinetic_energy": "Se 74%"}, {"frequency_cm-1": 82, "symmetry": "Au", "relative_intensity": null, "raman_active": false, "kinetic_energy": "Se 56%, Ga 44%"}, {"frequency_cm-1": 86, "symmetry": "B1g", "relative_intensity": null, "raman_active": true, "kinetic_energy": "Ga 41%, Ge 32%, Se 27%"}, {"frequency_cm-1": 93, "symmetry": "B2g", "relative_intensity": null, "raman_active": true, "kinetic_energy": "Se 52%, Ga 37%"}, {"frequency_cm-1": 94, "symmetry": "B3g", "relative_intensity": null, "raman_active": true, "kinetic_energy": "Se 96%"}, {"frequency_cm-1": 95, "symmetry": "Ag", "relative_intensity": null, "raman_active": true, "kinetic_energy": "Ga 59%, Se 41%"}, {"frequency_cm-1": 98, "symmetry": "B1g", "relative_intensity": null, "raman_active": true, "kinetic_energy": "Ge 66%, Ga 19%, Se 15%"}, {"frequency_cm-1": 99, "symmetry": "B2g", "relative_intensity": null, "raman_active": true, "kinetic_energy": "Se 93%"}, {"frequency_cm-1": 112, "symmetry": "B3u (∥ a)", "relative_intensity": 2, "raman_active": false, "kinetic_energy": "Se 79%, Ga 20%"}, {"frequency_cm-1": 113, "symmetry": "B2u (∥ b)", "relative_intensity": 6, "raman_active": false, "kinetic_energy": "Se 77%, Ga 20%"}, {"frequency_cm-1": 115, "symmetry": "B1u (∥ c)", "relative_intensity": 10, "raman_active": false, "kinetic_energy": "Se 81%, Ga 19%"}, {"frequency_cm-1": 115, "symmetry": "Au", "relative_intensity": null, "raman_active": false, "kinetic_energy": "Se 98%"}, {"frequency_cm-1": 155, "symmetry": "Ag", "relative_intensity": null, "raman_active": true, "kinetic_energy": "Se 60%, Ga 40%"}, {"frequency_cm-1": 156, "symmetry": "B1g", "relative_intensity": null, "raman_active": true, "kinetic_energy": "Se 67%, Ga 33%"}, {"frequency_cm-1": 166, "symmetry": "B3u (∥ a)", "relative_intensity": 0, "raman_active": false, "kinetic_energy": "Se 100%"}, {"frequency_cm-1": 171, "symmetry": "B2u (∥ b)", "relative_intensity": 0, "raman_active": false, "kinetic_energy": "Se 98%"}, {"frequency_cm-1": 201, "symmetry": "Ag", "relative_intensity": null, "raman_active": true, "kinetic_energy": "Se 81%, Ga 19%", "motion": "stretches Ga–Se"}, {"frequency_cm-1": 203, "symmetry": "B1g", "relative_intensity": null, "raman_active": true, "kinetic_energy": "Se 79%, Ga 21%", "motion": "stretches Ga–Se"}, {"frequency_cm-1": 205, "symmetry": "B3g", "relative_intensity": null, "raman_active": true, "kinetic_energy": "Ga 55%, Se 45%", "motion": "stretches Ga–Se"}, {"frequency_cm-1": 210, "symmetry": "B3u (∥ a)", "relative_intensity": 48, "raman_active": false, "kinetic_energy": "Ga 62%, Se 38%", "motion": "stretches Ga–Se"}, {"frequency_cm-1": 212, "symmetry": "B2g", "relative_intensity": null, "raman_active": true, "kinetic_energy": "Se 53%, Ga 46%", "motion": "stretches Ga–Se"}, {"frequency_cm-1": 213, "symmetry": "B2u (∥ b)", "relative_intensity": 11, "raman_active": false, "kinetic_energy": "Ga 57%, Se 43%", "motion": "stretches Ga–Se"}, {"frequency_cm-1": 214, "symmetry": "B1g", "relative_intensity": null, "raman_active": true, "kinetic_energy": "Se 79%, Ga 21%", "motion": "stretches Ga–Se"}, {"frequency_cm-1": 214, "symmetry": "Ag", "relative_intensity": null, "raman_active": true, "kinetic_energy": "Se 78%, Ga 22%", "motion": "stretches Ga–Se"}, {"frequency_cm-1": 244, "symmetry": "B3u (∥ a)", "relative_intensity": 37, "raman_active": false, "kinetic_energy": "Ga 62%, Se 37%", "motion": "stretches Ga–Se"}, {"frequency_cm-1": 246, "symmetry": "B1u (∥ c)", "relative_intensity": 30, "raman_active": false, "kinetic_energy": "Ga 53%, Se 47%", "motion": "stretches Ga–Se"}, {"frequency_cm-1": 249, "symmetry": "B2u (∥ b)", "relative_intensity": 21, "raman_active": false, "kinetic_energy": "Ga 60%, Se 40%", "motion": "stretches Ga–Se"}, {"frequency_cm-1": 266, "symmetry": "Au", "relative_intensity": null, "raman_active": false, "kinetic_energy": "Ga 54%, Se 46%", "motion": "stretches Ga–Se"}, {"frequency_cm-1": 289, "symmetry": "B1g", "relative_intensity": null, "raman_active": true, "kinetic_energy": "Ga 65%, Se 34%", "motion": "stretches Ga–Se"}, {"frequency_cm-1": 290, "symmetry": "Ag", "relative_intensity": null, "raman_active": true, "kinetic_energy": "Ga 59%, Se 41%", "motion": "stretches Ga–Se"}]}}, "ground_state": {"method": "r²SCAN", "program": "dft", "energy_above_hull_meV_per_atom": 128, "magnetic_order": "none"}, "notes_on_the_results": {"notes": ["The mode at 114i cm⁻¹ would give the strongest line if its frequency were real. The second strongest line, at 94i cm⁻¹, is 94% as strong as the strongest, so a small error could make them change places. No line or strength counts as a value, since the structure is unstable.", "The Born charges, as means over directions and each element's atoms, are 2.78 for Ga, 5.55 for Ge and −2.78 for Se. A line's dipole needn't follow from the mean Born charges, since their principal values run from 2.23 to 3.87 for Ga, from 3.49 to 6.65 for Ge and from −4.04 to −1.72 for Se.", "An imaginary frequency means that in r²SCAN the crystal would distort along that vibration. Moving the atoms along the vibration at 120i cm⁻¹ would lower the space group to C2/c."]}, "run_times": {"this_property": ["r²SCAN DFPT Γ-point phonons, permittivity and Born charges with their ground state (14 atoms, 48 k-points, further k-points of its own for the field's response): 2.2 min on 16 vCPUs (Intel Xeon)."]}}